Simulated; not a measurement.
{"formula": "Pt2CuGe4", "space_group": "R-3m", "property": "plasma frequency and Fermi velocity", "method": {"name": "r²SCAN", "program": "The DFT code and BoltzTraP2 26.3.1", "known_error": "In our tests on 28 metals, its plasma frequencies missed the measured ones by 13% in the median and were mostly too high, most of all in the magnets Fe and FeSn, at 1.7 and 2.6 times the measured."}, "notes": ["BoltzTraP2 interpolated the bands from 564 irreducible k-points. The sums over the Fermi surface are at 300 K, without spin–orbit coupling. The plasma frequency is Drude's, unscreened. All electrons are taken to have one mean free path λ, which isn't calculated. Correlations that make electrons heavier are left out."], "values": {"plasma_frequency_eV": 5.96, "rms_fermi_velocity_1e5_m_per_s": 8.04, "resistivity_times_mean_free_path_1e-16_ohm_m2": 11.7, "lowest_plasma_frequency_eV": 4.88, "highest_plasma_frequency_eV": 6.44, "resistivity_times_mean_free_path_along_best_axis_1e-16_ohm_m2": 10.2, "resistivity_times_mean_free_path_along_worst_axis_1e-16_ohm_m2": 16.8}, "structure": {"cell": {"a": 4.017, "c": 25.875}, "sites": [["Pt", "6c", 0, 0, 0.0981], ["Cu", "3a", 0, 0, 0], ["Ge", "6c", 0, 0, 0.1991], ["Ge", "6c", 0, 0, 0.3809]], "relaxed_in": "r²SCAN", "starting_structure": "a guess, made by putting other elements into a known structure and scaling its cell"}, "ground_state": {"method": "r²SCAN", "program": "dft", "energy_above_hull_meV_per_atom": 82, "magnetic_order": "none"}, "notes_on_the_results": {"notes": ["The plasma frequency is 6.44 eV in the ab plane and 4.88 along c, with a root mean square of 5.96. On their own k-mesh, these sums have 0.36 states per eV and atom at the Fermi level.", "The resistivity times λ is 10.2 × 10⁻¹⁶ Ω m² in the ab plane and 16.8 along c, with a harmonic mean of 11.7."]}, "run_times": {"this_property": ["r²SCAN single point with band energies, 2 runs (7 atoms, 432 k-points): 16 s (bands at 80 k-points) and 25 s (bands at 213 k-points) on 4 vCPUs (Intel Xeon).", "r²SCAN single point with band energies, 3 runs (7 atoms, 432 k-points): from 10 s (bands at 320 k-points) to 14 s (bands at 564 k-points) on 16 vCPUs (AMD EPYC), summing to 34 s.", "BoltzTraP2, band interpolation and Boltzmann transport, 3 runs (7 atoms, 6 bands): from 11 s (80 irreducible k-points) to 13 s (213 irreducible k-points) on 4 vCPUs (Intel Xeon), summing to 36 s.", "Together these used 14 vCPU-minutes."]}}